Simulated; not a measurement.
{"title": "Electromigration barriers: the Ir antisite with a vacancy in IrSi", "crystal": {"formula": "IrSi", "structure": "MnP type", "space group": "Pnma (62)", "r²SCAN conventional cell's edges in Å, and its angles": [5.542, 3.253, 6.27, 90.0, 90.0, 90.0]}, "method": "Plane-wave PAW DFT in our DFT code, in a periodic cell of 96 sites, at the perfect crystal's lattice at 0 K, with no spin–orbit coupling or zero-point energy. The learned potential PET-MAD proposed the starting structures, and gives none of the values. Structures and vibrations are r²SCAN's, without spin, with 0.25 eV of Gaussian smearing and k-points about 0.21 Å⁻¹ apart. Energies are single points on an interpolated mesh that is three times as fine, extrapolated from 0.15 eV of smearing to none, each with a search for lower electronic and magnetic states at 0.32 Å⁻¹. PBEsol and RPBE take those structures, scaled to their own volumes of the crystal. The smooth cutoff's middle is 570 eV in r²SCAN and 360 eV in the others. Each energy is corrected to zero pressure, by r²SCAN's stress and bulk modulus. The vibrations of form 2, the saddle of hop 11, the saddle of hop 12, the saddle of hop 13 and the saddle of hop 17 were run separately, in 125 minutes on an H100, and aren't among its listed runs.", "lab_check": "This method missed its lab check. The main method differed from the measured values of 12 energies of vacancies' formation and migration by 12% on average; 5 elements' activation energies of self-diffusion by 3% on average; 5 elements' diffusion coefficients at high temperatures by a factor of 6.9 on average (all too low); 7 tracers' activation energies in compounds by 27% on average (5 too high); and 4 tracers' diffusion coefficients in compounds by a factor of 110 on average (all too low). Those are in Al, Co, Cu, Mo, MoSi2, Ni2Si, Ni3Al, NiAl, TiAl and W, and we found no firm value for Ru, Rh or Ir. Only the compounds' tracers were outside our limits. Compounds were taken as exactly stoichiometric, though a slight excess of one element can move their energies by more than these misses.", "our_tests": "In r²SCAN, in five or six crystals of high symmetry, cells of over twice the size moved 24 single defects' formation energies by 2% on average (0.13 eV at most), and 10 vacancies' barriers by 2% (0.08 eV). One of those cells' 9 searches for an interstitial missed its lowest form, by 0.2 eV. Denser k-points moved such energies by under 1% on average, and prefactors by up to threefold. A second search, on another potential, repeated 20 of 20 defects' barriers, and VASP's single points differed on 13 by under 1% on average (0.04 eV at most). A search can still miss a lower form or route. ", "about": "As this defect travels it carries 1 Ir atom with it and 2 Si atoms the other way. A migration barrier is the highest saddle of the lowest route found on which the defect advances without end, over the lowest form that has the same atoms, which needn't lie on that route. How much it carries depends on its number too, so the activation energy adds its formation energy, with atoms taken from or given to the bulk. That is an effective energy at 300 °C, with the chemical potentials that the bulk's single defects set at the exact composition. Rates are from classical harmonic transition-state theory, with the forms in equilibrium with each other, and are poor for barriers under about 0.15 eV. All methods use r²SCAN's vibrations of all the free atoms, in which any mode under 0.7 THz counts as that, but for a saddle's unstable one. Diffusion is that of a walk on the listed hops. A hop with no prefactor of its own takes that of r²SCAN's limiting one, and a form with no vibrations of its own takes the entropy of r²SCAN's lowest. The walk's count of parallel paths can be threefold off. The temperatures stand for a working chip, an accelerated test and the hottest step in making its wiring, at zero pressure. The current's force isn't calculated here. Lengths are in Å, volumes in Å³, charges in e and moments in μB. Bader charges are rough, and are left out where the program found their basins unstable.", "search": {"about": "The potential tried hops of near atoms of either element into an empty site, and of two in a chain where one alone fell back. The defect had to stay within about 5 Å across, with at most three further misplaced atoms or empty sites. It sought no saddle over 7 eV. r²SCAN screened the likely hops by single points, and refined the lowest routes by climbing-image elastic bands.", "on the potential": {"forms": 188, "elastic bands": 1473}, "in r²SCAN": {"single points": 55, "relaxations": 21, "elastic bands": 26}}, "binding energy of form 1 against its parts far apart (Si vacancy and Ir on Si's site), in eV, positive if bound": {"r²SCAN": 0.55, "PBEsol": 0.56, "RPBE": 0.53}, "supercell": [[0.0, -9.7603, 6.2696], [0.0, 9.7603, 6.2696], [-11.0834, 0.0, -6.2696]], "perfect crystal, in r²SCAN": {"Si": {"mean Bader charge": 1.32, "mean Bader volume": 8.9}, "Ir": {"mean Bader charge": -1.32, "mean Bader volume": 19.3}}, "forms, with energies over each method's lowest": [{"form": 1, "energy, eV": {"r²SCAN": 0.0, "PBEsol": 0.0, "RPBE": 0.0}, "in r²SCAN": {"parts": [{"part": "Si vacancy", "neighbours": {"Ir": "1 at 1.64, 1 at 2.27, 1 at 2.46, 1 at 2.60, 1 at 2.62, 1 at 2.82, 1 at 2.86", "Si": "1 at 2.64"}, "neighbours in the perfect cell": {"Ir": "2 at 2.40, 2 at 2.45, 2 at 2.56", "Si": "2 at 2.71"}, "neighbours' mean Bader charges": {"Ir": -1.06, "Si": 1.33}}, {"part": "Ir on Si's site", "neighbours": {"Si": "1 at 2.41, 1 at 2.65", "Ir": "2 at 2.51, 1 at 2.69, 1 at 2.71, 1 at 2.84, 1 at 2.89"}, "Bader charge": -0.34, "Bader volume": 18.1}], "the parts' distances from each other, from an antisite's lattice site": [2.71], "other atoms far off any site, with that distance": [["Ir", 1.15]], "structure": {"elements, in order": "Si46Ir49", "positions": [[-1.0195, -0.7834, 2.7748], [-1.8064, -2.3888, 5.8197], [-3.8208, -0.8009, 0.3423], [-4.5089, 7.2513, 3.5235], [-1.0608, -0.8177, 8.9936], [-1.789, 7.3243, 5.852], [-3.7482, -0.8083, 6.896], [-1.0223, 2.4449, 2.7376], [-1.7628, 0.8484, 5.9257], [-3.7408, 2.5089, 0.3526], [-4.6, -8.8678, 3.615], [-0.9572, 2.4164, 9.0278], [-1.7715, 0.8174, -0.3805], [-3.7798, 2.435, 6.6389], [-4.5731, 3.9584, 3.6369], [-0.9972, -4.0702, 9.0067], [-1.747, 4.0558, 5.8637], [-3.7648, -4.14, 6.6248], [-4.4984, -5.6016, 3.4191], [-0.9965, -4.0617, 2.709], [-1.7114, -5.6919, 5.8557], [-3.826, 5.7514, 6.7228], [-10.0882, 4.1108, -2.7541], [-6.5151, -3.9826, 2.6519], [-7.3124, 4.1429, -0.3474], [-9.3408, -4.0528, 0.3748], [-10.066, -2.4216, 3.4965], [-4.5591, -2.3497, 3.5496], [-7.2934, -2.4753, 5.9357], [-9.2682, -0.824, 0.3965], [-10.047, 0.819, -2.7166], [-6.5887, -7.2469, 2.7508], [-7.3728, 0.8466, -0.5864], [-9.2806, -7.3336, 0.422], [-10.0208, 0.7482, 3.4746], [-6.4666, 2.212, 2.757], [-7.2819, 0.7488, 5.949], [-9.3344, 2.4544, 0.3692], [-10.0647, 4.03, 3.5879], [-6.5725, 5.5792, 2.8322], [-7.2807, -5.7841, -0.4841], [-9.347, 5.6732, 0.4268], [-10.1035, -2.4215, -2.7516], [-6.4931, 8.8771, 2.6714], [-7.2933, -2.4283, -0.3674], [-9.3341, -0.8442, 6.6638], [-11.0874, 7.3665, 1.279], [-5.5695, -0.8898, 5.4229], [-2.7433, -2.3698, 1.8753], [-2.8856, -0.638, 4.4376], [-11.0945, -2.4057, 1.2713], [-5.552, -0.9031, -1.359], [-2.7631, -2.5742, 8.1197], [-2.7937, 8.9857, 4.4187], [-11.1108, 0.8235, -4.9589], [-5.504, 2.1285, 4.9469], [-2.862, 0.7437, 1.8518], [-2.7765, 2.4351, 4.4398], [-11.0657, 0.7621, 1.2803], [-5.5569, 2.7318, -1.3437], [-2.7641, 0.9236, 8.1733], [-2.7527, -7.2993, 4.4378], [-11.0597, -5.6962, 1.2663], [-5.5685, 5.7486, 5.0624], [-2.7544, 4.0463, 1.8821], [-2.7915, 5.6458, 4.4481], [-11.0737, 4.0341, 1.2931], [-5.5412, -4.0217, 4.9306], [-2.7487, 4.0769, 8.0867], [-2.765, -4.0766, 4.4075], [-5.5177, -5.7813, 1.1814], [-0.0143, 5.7367, 4.9832], [-8.2882, -5.6206, 1.8189], [-8.3196, -3.9913, 4.4113], [-5.5031, -2.2319, 1.3043], [-0.0201, -0.8125, 11.2398], [-8.2886, -2.5093, 1.8131], [-8.3054, -0.8397, 4.4572], [-5.5406, 0.9157, 7.6396], [0.0044, 2.4429, 4.9751], [-8.3159, -9.0021, 1.8621], [-8.3322, 2.6131, -1.8814], [-5.5211, 1.0155, 0.8588], [0.0298, -7.4294, 4.9905], [-8.265, 0.8981, 1.7466], [-8.2853, 2.2529, 4.4114], [-5.5329, 3.9867, 1.3552], [-0.0088, -4.031, 4.9644], [-8.3047, 4.0075, 1.8835], [-8.3299, -4.0608, -1.8308], [-5.524, -2.7153, 7.6074], [-0.0409, -0.7862, 4.9904], [-8.3133, 7.2848, 1.8486], [-8.3253, -0.9007, -1.8847], [-5.1391, -0.0587, 3.092]]}}}, {"form": 2, "energy, eV": {"r²SCAN": 0.03, "PBEsol": 0.14, "RPBE": 0.06}, "in r²SCAN": {"parts": ["Si vacancy", "Ir on Si's site"], "the parts' distances from each other, from an antisite's lattice site": [2.71], "its vibrations' entropy over form 1's, with thermal expansion, in k": 1.8, "its share of these defects at 300 °C": 0.76}}, {"form": 3, "energy, eV": {"r²SCAN": 0.3, "PBEsol": 0.32, "RPBE": 0.3}, "in r²SCAN": {"parts": ["Si vacancy", "Ir on Si's site"], "the parts' distances from each other, from an antisite's lattice site": [3.61]}}, {"form": 4, "energy, eV": {"r²SCAN": 0.31, "PBEsol": 0.32, "RPBE": 0.29}, "in r²SCAN": {"parts": ["Si vacancy", "Ir on Si's site"], "the parts' distances from each other, from an antisite's lattice site": [3.25]}}, {"form": 5, "energy, eV": {"r²SCAN": 0.38, "PBEsol": 0.41, "RPBE": 0.38}, "in r²SCAN": {"parts": ["Si vacancy", "Ir on Si's site"], "the parts' distances from each other, from an antisite's lattice site": [5.8]}}, {"form": 6, "energy, eV": {"r²SCAN": 0.44, "PBEsol": 0.5, "RPBE": 0.44}, "in r²SCAN": {"parts": ["Si vacancy", "Ir on Si's site"], "the parts' distances from each other, from an antisite's lattice site": [4.81]}}, {"form": 7, "energy, eV": {"r²SCAN": 0.45, "PBEsol": 0.48, "RPBE": 0.45}, "in r²SCAN": {"parts": ["Si vacancy", "Ir on Si's site"], "the parts' distances from each other, from an antisite's lattice site": [4.81]}}, {"form": 8, "energy, eV": {"r²SCAN": 0.6, "PBEsol": 0.73, "RPBE": 0.58}, "in r²SCAN": {"parts": ["Si vacancy", "Ir on Si's site"], "the parts' distances from each other, from an antisite's lattice site": [2.71], "other atoms far off any site, with that distance": [["Si", 1.77]]}}, {"form": 9, "energy, eV": {"r²SCAN": 1.03, "PBEsol": 1.18, "RPBE": 1.01}, "in r²SCAN": {"parts": ["Si vacancy", "Ir on Si's site"], "the parts' distances from each other, from an antisite's lattice site": [2.71], "other atoms far off any site, with that distance": [["Si", 1.61]]}}, {"form": 10, "energy, eV": {"r²SCAN": 1.06, "PBEsol": 1.08, "RPBE": 1.03}, "in r²SCAN": {"parts": ["Ir vacancy", "Ir on Si's site", "Ir on Si's site"], "the parts' distances from each other, from an antisite's lattice site": [2.46, 2.44, 4.81], "other atoms far off any site, with that distance": [["Ir", 0.82]]}}, {"form": 11, "energy, eV": {"r²SCAN": 1.16, "PBEsol": 1.27, "RPBE": 1.13}, "in r²SCAN": {"parts": ["Si vacancy", "Ir on Si's site"], "the parts' distances from each other, from an antisite's lattice site": [3.61], "other atoms far off any site, with that distance": [["Si", 1.53]]}}, {"form": 12, "energy, eV": {"r²SCAN": 1.31, "PBEsol": 1.37, "RPBE": 1.26}, "in r²SCAN": {"parts": ["Si vacancy", "Ir on Si's site"], "the parts' distances from each other, from an antisite's lattice site": [4.81], "other atoms far off any site, with that distance": [["Si", 1.72]]}}, {"form": 13, "energy, eV": {"r²SCAN": 1.37, "PBEsol": 1.36, "RPBE": 1.28}, "in r²SCAN": {"parts": ["Si vacancy", "Ir on Si's site"], "the parts' distances from each other, from an antisite's lattice site": [3.25], "other atoms far off any site, with that distance": [["Si", 1.74]]}}, {"form": 14, "energy, eV": {"r²SCAN": 1.6, "PBEsol": 1.62, "RPBE": 1.5}, "in r²SCAN": {"parts": ["Si vacancy", "Ir on Si's site"], "the parts' distances from each other, from an antisite's lattice site": [4.81], "other atoms far off any site, with that distance": [["Si", 1.68]]}}, {"form": 15, "energy, eV": {"r²SCAN": 1.62, "PBEsol": 1.75, "RPBE": 1.56}, "in r²SCAN": {"parts": ["Si vacancy", "Ir on Si's site"], "the parts' distances from each other, from an antisite's lattice site": [2.71], "other atoms far off any site, with that distance": [["Si", 1.48]]}}], "hops, with energies likewise": [{"hop": 1, "from form": 1, "to form": 1, "moves": ["Ir goes 0.82 Å"], "saddle, eV": {"r²SCAN": 0.15, "PBEsol": 0.07, "RPBE": 0.13}}, {"hop": 2, "from form": 2, "to form": 1, "moves": ["Ir goes 1.05 Å, from Si's site to off the sites"], "saddle, eV": {"r²SCAN": 0.24, "PBEsol": 0.22, "RPBE": 0.21}}, {"hop": 3, "from form": 2, "to form": 8, "moves": ["Si goes 1.62 Å, from Si's site to off the sites"], "saddle, eV": {"r²SCAN": 0.77, "PBEsol": 0.88, "RPBE": 0.73}, "r²SCAN Vineyard prefactor from form 1, THz": 2.0}, {"hop": 4, "from form": 2, "to form": 4, "moves": ["Si goes 2.6 Å, from Si's site to Si's site"], "saddle, eV": {"r²SCAN": 1.11, "PBEsol": 1.1, "RPBE": 1.01}}, {"hop": 5, "from form": 6, "to form": 10, "moves": ["Ir goes 1.62 Å, from Ir's site to Si's site"], "saddle, eV": {"r²SCAN": 1.06, "PBEsol": 1.06, "RPBE": 1.0}}, {"hop": 6, "from form": 9, "to form": 2, "moves": ["Si goes 1.48 Å, from off the sites to Si's site"], "saddle, eV": {"r²SCAN": 1.2, "PBEsol": 1.29, "RPBE": 1.13}}, {"hop": 7, "from form": 3, "to form": 11, "moves": ["Si goes 1.52 Å, from Si's site to off the sites"], "saddle, eV": {"r²SCAN": 1.24, "PBEsol": 1.32, "RPBE": 1.18}}, {"hop": 8, "from form": 7, "to form": 6, "moves": ["Ir goes 2.41 Å, from Ir's site to Si's site", "Ir goes 2.33 Å along about ⟨102⟩, from Si's site to Ir's site"], "saddle, eV": {"r²SCAN": 1.16, "PBEsol": 1.02, "RPBE": 1.03}}, {"hop": 9, "from form": 13, "to form": 11, "moves": ["Si goes 0.76 Å"], "saddle, eV": {"r²SCAN": 1.39, "PBEsol": 1.42, "RPBE": 1.3}}, {"hop": 10, "from form": 4, "to form": 13, "moves": ["Si goes 1.81 Å, from Si's site to off the sites"], "saddle, eV": {"r²SCAN": 1.47, "PBEsol": 1.42, "RPBE": 1.36}}, {"hop": 11, "from form": 3, "to form": 6, "moves": ["Si goes 2.45 Å, from Si's site to Si's site"], "saddle, eV": {"r²SCAN": 1.48, "PBEsol": 1.46, "RPBE": 1.38}, "r²SCAN Vineyard prefactor from form 1, THz": 17.0}, {"hop": 12, "from form": 7, "to form": 12, "moves": ["Si goes 1.62 Å, from Si's site to off the sites"], "saddle, eV": {"r²SCAN": 1.58, "PBEsol": 1.62, "RPBE": 1.48}, "r²SCAN Vineyard prefactor from form 1, THz": 4.3}, {"hop": 13, "from form": 12, "to form": 5, "moves": ["Si goes 1.71 Å, from off the sites to Si's site"], "saddle, eV": {"r²SCAN": 1.6, "PBEsol": 1.59, "RPBE": 1.48}, "r²SCAN Vineyard prefactor from form 1, THz": 1.9}, {"hop": 14, "from form": 15, "to form": 2, "moves": ["Si goes 1.51 Å, from off the sites to Si's site"], "saddle, eV": {"r²SCAN": 1.64, "PBEsol": 1.75, "RPBE": 1.57}}, {"hop": 15, "from form": 7, "to form": 14, "moves": ["Si goes 1.73 Å, from Si's site to off the sites"], "saddle, eV": {"r²SCAN": 1.64, "PBEsol": 1.63, "RPBE": 1.52}}, {"hop": 16, "from form": 2, "to form": 5, "moves": ["Si goes 3.64 Å, from Si's site to Si's site"], "saddle, eV": {"r²SCAN": 1.66, "PBEsol": 1.67, "RPBE": 1.55}, "r²SCAN Vineyard prefactor from form 1, THz": 2.9}, {"hop": 17, "from form": 15, "to form": 14, "moves": ["Si goes 0.83 Å"], "saddle, eV": {"r²SCAN": 1.69, "PBEsol": 1.77, "RPBE": 1.61}, "r²SCAN Vineyard prefactor from form 1, THz": 0.55}], "directions": {"along a": {"the hops in one period of r²SCAN's route, each in some orientation and sense": [16, 13, 12, 8, 11, 7, 9, 10, 4, 16, 13, 12, 8, 11, 7, 9, 10, 4], "limiting hop": {"r²SCAN": 16, "PBEsol": 16, "RPBE": 16}, "migration barrier, eV": {"r²SCAN": 1.66, "PBEsol": 1.67, "RPBE": 1.55, "spread": "0.12 eV, or 8% of their mean size"}, "form 1 isn't on this route, whose barrier from its own lowest form is, in eV": {"r²SCAN": 1.63, "PBEsol": 1.53, "RPBE": 1.49}, "r²SCAN migration volume": 5.2, "rates": {"r²SCAN unstable mode, i THz": 2.7, "r²SCAN Vineyard prefactor from form 1, in the fixed cell, THz": 2.9, "prefactor with thermal expansion, as used, THz": 27.0, "log10 of the passages over one such saddle each way, per second, over the number of defects in the lowest form": {"100 °C": {"r²SCAN": -9.0, "PBEsol": -9.1, "RPBE": -7.4, "spread": 1.7}, "300 °C": {"r²SCAN": -1.2, "PBEsol": -1.2, "RPBE": -0.2, "spread": 1.0}, "400 °C": {"r²SCAN": 1.0, "PBEsol": 0.9, "RPBE": 1.9, "spread": 1.0}}}, "log10 of the defect's own diffusion coefficient at 300 °C, in cm²/s": {"r²SCAN": -17.1, "PBEsol": -16.7, "RPBE": -16.0}, "limiting saddle, in r²SCAN": {"moving atoms": [{"element": "Si", "off the straight line": 0.55, "neighbours": {"Ir": "1 at 2.26, 1 at 2.33, 1 at 2.36, 1 at 2.42, 1 at 2.85", "Si": "2 at 2.68"}, "Bader charge": 1.65, "Bader volume": 8.9}], "structure": {"elements, in order": "Si46Ir49", "positions": [[-0.9903, -0.814, 2.7159], [-1.8256, -2.4898, 5.7994], [-3.7157, -0.7452, 0.352], [-4.5378, 7.3237, 3.6035], [-0.9832, -0.8621, 8.9884], [-1.7958, 7.288, 5.866], [-3.751, -0.7865, 6.6974], [-4.4864, 0.8455, 3.4852], [-0.9733, 2.4575, 2.7612], [-1.691, 0.8341, 5.8796], [-3.7761, 2.4283, 0.3792], [-4.4968, -8.9144, 3.5121], [-0.9661, 2.4555, 8.9942], [-1.7173, 0.8268, -0.4378], [-3.7311, 2.3741, 6.6025], [-4.6032, 4.0292, 3.5992], [-1.0484, -4.0756, 9.0189], [-1.753, 4.0702, 5.8872], [-3.803, -4.119, 6.7392], [-4.5692, -5.7213, 3.4354], [-1.0524, -4.0858, 2.7797], [-1.75, -5.7425, 5.957], [-3.8506, 5.6323, 6.7259], [-10.0175, 4.1022, -2.7168], [-7.3362, 4.0661, -0.391], [-9.2523, -4.1517, 0.3955], [-10.0356, -2.4639, 3.4708], [-6.5336, -0.8295, 2.8347], [-7.1449, -2.435, 5.8427], [-9.3709, -0.8039, 0.3449], [-10.1341, 0.8335, -2.7215], [-6.5927, -7.3921, 2.8126], [-7.3052, 0.8338, -0.3321], [-9.306, -7.2809, 0.3147], [-10.0644, 0.8077, 3.6], [-6.6095, 2.4483, 2.7639], [-7.3812, 0.8931, 5.8714], [-9.3058, 2.4445, 0.4758], [-10.0716, 4.0956, 3.5], [-6.5187, 5.6744, 2.7406], [-6.7471, -4.1629, 1.3688], [-9.3178, 5.7397, 0.3432], [-10.008, -2.5135, -2.695], [-6.5721, 9.0113, 2.7504], [-7.3635, -2.41, -0.5617], [-9.3221, -0.8291, 6.6794], [-11.1046, 7.2644, 1.3201], [-5.5959, -0.5659, 5.0912], [-2.8106, -2.4404, 1.8303], [-2.8131, -0.7075, 4.4403], [-11.0772, -2.5141, 1.2656], [-5.5562, -0.7175, -1.3035], [-2.7879, -2.4443, 8.1059], [-2.7677, 8.9469, 4.4095], [-11.0652, 0.8493, -4.9983], [-5.5906, 2.3058, 4.9498], [-2.727, 0.8342, 1.8326], [-2.7622, 2.4342, 4.4194], [-11.0505, 0.7861, 1.3064], [-5.5709, 2.4373, -1.2682], [-2.7132, 0.8324, 8.1241], [-2.7876, -7.291, 4.4071], [-11.0538, -5.6728, 1.3244], [-5.5875, 5.7167, 5.0417], [-2.7675, 4.0027, 1.8901], [-2.818, 5.6393, 4.4378], [-11.0528, 4.1362, 1.2785], [-5.5297, -4.2949, 5.0605], [-2.7309, 4.0124, 8.1117], [-2.8151, -4.2718, 4.4735], [-5.4722, -6.0216, 1.2708], [-0.0305, 5.7297, 4.9691], [-8.2859, -5.8839, 1.8775], [-8.3035, -3.9934, 4.4531], [-5.5078, -2.1998, 1.1887], [-0.0159, -0.9124, 11.264], [-8.2645, -2.3251, 1.762], [-8.3438, -0.8839, 4.4292], [-5.5102, 0.8343, 7.5615], [0.0046, 2.5082, 5.0138], [-8.3265, -8.9047, 1.8374], [-8.3428, 2.4045, -1.7963], [-5.5159, 0.8293, 1.3102], [-0.034, -7.2515, 4.9875], [-8.2996, 0.7209, 1.8747], [-8.398, 2.5001, 4.3505], [-5.536, 3.9785, 1.3277], [-0.0282, -4.1099, 5.0044], [-8.2953, 4.162, 1.8343], [-8.3398, -4.1857, -1.8658], [-5.5269, -2.3416, 7.6012], [-0.036, -0.8795, 4.9616], [-8.2917, 7.3128, 1.8551], [-8.3537, -0.6752, -1.8774], [-4.7064, -2.4611, 3.6137]]}}}, "along b": {"the hops in one period of r²SCAN's route, each in some orientation and sense": [3, 3, 2, 1, 2, 3, 3, 2, 1, 2], "limiting hop": {"r²SCAN": 3, "PBEsol": 3, "RPBE": 3}, "migration barrier, eV": {"r²SCAN": 0.77, "PBEsol": 0.88, "RPBE": 0.73, "spread": "0.15 eV, or 19% of their mean size"}, "r²SCAN migration volume": 5.4, "rates": {"r²SCAN unstable mode, i THz": 4.0, "r²SCAN Vineyard prefactor from form 1, in the fixed cell, THz": 2.0, "prefactor with thermal expansion, as used, THz": 21.0, "log10 of the passages over one such saddle each way, per second, over the number of defects in the lowest form": {"100 °C": {"r²SCAN": 2.9, "PBEsol": 1.5, "RPBE": 3.5, "spread": 2.0}, "300 °C": {"r²SCAN": 6.5, "PBEsol": 5.6, "RPBE": 6.9, "spread": 1.3}, "400 °C": {"r²SCAN": 7.5, "PBEsol": 6.8, "RPBE": 7.9, "spread": 1.1}}}, "log10 of the defect's own diffusion coefficient at 300 °C, in cm²/s": {"r²SCAN": -10.3, "PBEsol": -10.7, "RPBE": -9.7}, "limiting saddle, in r²SCAN": {"moving atoms": [{"element": "Si", "off the straight line": 0.05, "neighbours": {"Ir": "1 at 2.26, 1 at 2.32, 1 at 2.36, 1 at 2.41, 1 at 2.53", "Si": "1 at 2.84"}, "Bader charge": 1.6, "Bader volume": 8.9}], "structure": {"elements, in order": "Si46Ir49", "positions": [[-1.0227, -0.833, 2.764], [-1.8659, -2.4619, 5.7916], [-3.7971, -0.8196, 0.3635], [-4.5481, 7.3295, 3.5617], [-1.0415, -0.8251, 8.9804], [-1.7725, 7.3192, 5.7879], [-3.7622, -0.7201, 6.7601], [-4.5662, 0.7589, 3.4362], [-0.9685, 2.4223, 2.7574], [-1.7217, 0.8796, 5.9428], [-3.8045, 2.3675, 0.3811], [-4.5576, -8.8569, 3.5285], [-0.9693, 2.4777, 8.9963], [-1.744, 0.8116, -0.4017], [-3.7968, 2.506, 6.6465], [-4.5786, 3.9771, 3.5256], [-1.0433, -4.0685, 8.9921], [-1.7416, 4.071, 5.8686], [-3.7773, -4.1679, 6.7696], [-4.5722, -5.6142, 3.4388], [-1.0196, -4.059, 2.7869], [-1.7255, -5.7846, 5.9732], [-3.8128, 5.6743, 6.6202], [-10.0229, 4.1021, -2.7291], [-7.3647, 4.0985, -0.4047], [-9.2886, -4.0835, 0.3881], [-10.1004, -2.4402, 3.4726], [-6.6062, -1.8112, 3.2067], [-7.1894, -2.4187, 5.9156], [-9.3265, -0.8082, 0.3744], [-10.0891, 0.8112, -2.7007], [-6.5747, -7.1891, 2.775], [-7.3166, 0.8116, -0.3993], [-9.3494, -7.311, 0.4039], [-10.0747, 0.801, 3.5227], [-6.5902, 2.315, 2.7498], [-7.3665, 0.8286, 5.9301], [-9.3187, 2.4419, 0.4194], [-10.0592, 4.0768, 3.5347], [-6.5016, 5.6584, 2.6758], [-7.3085, -5.6952, -0.4155], [-9.3019, 5.7294, 0.3757], [-10.0495, -2.4548, -2.7237], [-6.5348, 9.0195, 2.7111], [-7.2815, -2.4469, -0.4373], [-9.3286, -0.8128, 6.7095], [-11.0729, 7.2996, 1.2947], [-5.5767, -0.5587, 5.1508], [-2.736, -2.4844, 1.7624], [-2.8184, -0.6117, 4.4871], [-11.1233, -2.4619, 1.2592], [-5.5495, -0.7337, -1.3298], [-2.8078, -2.4484, 8.0998], [-2.7883, 9.0102, 4.3944], [-11.066, 0.7764, -4.9706], [-5.5776, 2.3381, 4.966], [-2.7306, 0.7579, 1.8432], [-2.7846, 2.4007, 4.4294], [-11.0699, 0.779, 1.2953], [-5.5781, 2.5344, -1.2974], [-2.7513, 0.9543, 8.1465], [-2.786, -7.294, 4.4262], [-11.0643, -5.6674, 1.3108], [-5.5444, 5.6334, 4.9362], [-2.7599, 3.921, 1.8928], [-2.7916, 5.627, 4.3959], [-11.0533, 4.1458, 1.2874], [-5.5282, -4.2936, 5.1479], [-2.7272, 4.1208, 8.1139], [-2.7807, -4.3216, 4.5053], [-5.4815, -5.6751, 1.2158], [-0.0088, 5.7147, 4.9642], [-8.2886, -5.7547, 1.8148], [-8.2877, -3.8995, 4.4598], [-5.4717, -2.4154, 1.1673], [-0.0177, -0.8267, 11.2457], [-8.3191, -2.4146, 1.759], [-8.3528, -0.8429, 4.4605], [-5.54, 0.9817, 7.6009], [-0.0051, 2.4859, 5.0116], [-8.3124, -8.8909, 1.87], [-8.3407, 2.455, -1.8416], [-5.4876, 0.7715, 1.225], [-0.0098, -7.3234, 4.9918], [-8.3025, 0.8278, 1.8129], [-8.3435, 2.3999, 4.4157], [-5.5477, 3.8948, 1.3202], [-0.0005, -4.0783, 4.9881], [-8.3029, 4.0787, 1.8307], [-8.2975, -4.0836, -1.8792], [-5.5097, -2.3805, 7.5694], [-0.0289, -0.8455, 4.9803], [-8.279, 7.3216, 1.8476], [-8.3207, -0.8026, -1.8715], [-4.4969, -2.4811, 3.6601]]}}}, "along c": {"the hops in one period of r²SCAN's route, each in some orientation and sense": [16, 13, 12, 8, 11, 7, 9, 10, 4, 2, 1, 2, 4, 10, 9, 7, 11, 8, 12, 13, 16, 2, 1, 2], "limiting hop": {"r²SCAN": 16, "PBEsol": 16, "RPBE": 16}, "energies and rates": "the same as along a", "log10 of the defect's own diffusion coefficient at 300 °C, in cm²/s": {"r²SCAN": -17.0, "PBEsol": -16.6, "RPBE": -15.9}}}, "for reference, copper's vacancy, calculated alike": {"migration barrier, eV": {"r²SCAN": 0.81, "PBEsol": 0.82, "RPBE": 0.69}}, "doubts": ["Some of these results are doubtful; see the notes after them."], "notes_on_the_results": {"doubts": ["The potential's search left paths untried or unsettled that might be lower along a and along c.", "The crystal distorts easily: one vacancy or antisite can shift half of the bulk cell's atoms by about 0.05 Å or more, so its defects' energies and entropies may depend on the cell more than most crystals' do."]}, "run_times": ["r²SCAN relaxation of the crystal, and its stresses in each functional, in our DFT code (8 atoms): 102 s on 16 vCPUs (AMD EPYC).", "r²SCAN relaxation in our DFT code (96 atoms): 24 s on 16 vCPUs (AMD EPYC).", "r²SCAN single point, with a search for lower electronic states, in our DFT code (96 atoms): 620 s on 16 vCPUs (AMD EPYC).", "PBEsol single point, with a search for lower electronic states, in our DFT code, 25 runs (95 to 96 atoms): 12 to 25 s each on one H200.", "RPBE single point, with a search for lower electronic states, in our DFT code, 25 runs (95 to 96 atoms): 13 to 21 s each on one H200.", "r²SCAN vibrations in our DFT code, 5 runs (95 to 96 atoms): 27 to 1,349 s each on one H200.", "search for forms and paths on a learned potential (95 atoms): 7,818 s on 16 vCPUs (AMD EPYC).", "r²SCAN single points on proposed structures in our DFT code, 9 runs (95 atoms): 82 to 495 s each on 16 vCPUs (AMD EPYC).", "r²SCAN relaxation in our DFT code, 18 runs (95 atoms): 11 to 19 s each on one H200.", "r²SCAN relaxation in our DFT code, 3 runs (95 atoms): 11 to 19 s each on one H100.", "r²SCAN climbing-image elastic band in our DFT code, 18 runs (95 atoms): 32 to 73 s each on one H200.", "r²SCAN climbing-image elastic band in our DFT code, 8 runs (95 atoms): 38 to 69 s each on one H100.", "r²SCAN single point, with a search for lower electronic states, in our DFT code, 25 runs (95 atoms): 29 to 92 s each on one H200.", "PBEsol single point, with a search for lower electronic states, in our DFT code, 8 runs (95 atoms): 16 to 23 s each on one H100.", "r²SCAN single point, with a search for lower electronic states, in our DFT code, 7 runs (95 atoms): 41 to 86 s each on one H100.", "RPBE single point, with a search for lower electronic states, in our DFT code, 8 runs (95 atoms): 15 to 25 s each on one H100.", "search for forms and paths on a learned potential (95 atoms): 4,395 s on 32 vCPUs (Intel Xeon).", "r²SCAN single points on proposed structures in our DFT code (95 atoms): 28 s on one H100.", "r²SCAN vibrations, for some of the atoms, in our DFT code, 6 runs (95 atoms): 238 to 263 s each on one H100."]}